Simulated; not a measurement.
{"reaction": "Ta(N(CH3)2)5 + CH3CH(CH3)OH → Ta(CH3CH(CH3)O)(N(CH3)2)4 + HN(CH3)2", "what": "Protolysis in the gas: the CH3CH(CH3)O of CH3CH(CH3)OH takes the place of N(CH3)2 on Ta, and that leaves with its H.", "abbreviations": {"CH3CH(CH3)O": "isopropoxide"}, "about": "One reaction of two uncharged molecules in the gas. The first is a precursor for atomic layer or chemical vapour deposition, a fragment of one or the product of its earlier exchanges, and the other a co-reactant, etchant, by-product or radical that it may meet. Such reactions run where doses overlap, and are only analogues of those on a surface. The reaction was listed by rule, so the same pair may react faster in another way, and its molecules may never have been made. Each is taken as a monomer, though some, such as BH3 and many of Al's, dimerise. Formulas show which atoms are joined, and no multiple bonds.", "method": {"program": "PySCF 2.15.1, in Gaussian basis sets with density fitting. Elements beyond Kr have scalar-relativistic core potentials, and lighter ones no relativity.", "search": "The learned potential OrbMol-v2 searched each molecule's shapes, conformers and spins. It sought the path from random guesses with the bonds half made, and by drawing the free molecules together, and followed each saddle down on both sides. Isomers of one complex are taken to interconvert freely.", "structures": "The lowest few forms of each molecule and the lowest path's saddles were relaxed in ωB97X-D3(BJ), in def2-TZVP with def2-SVP on C and H. So were that path's intermediates, and the reactants' complex and the deepest one where the potential binds them by over 34 kJ/mol, in one whole spin. That functional also gave the harmonic vibrations (by finite differences), the dipoles, the Mayer bond orders and the Hirshfeld charges, whose free atoms are spherical, spin-restricted Hartree–Fock ones.", "energies": "Single points on those structures in def2-TZVPD, with no counterpoise correction. ωB97M-V is the main method, and each molecule has the spin that is lowest in it. Open shells are unrestricted, and so is a singlet saddle, pair's complex or molecule with a partly filled d shell, where ωB97X-D3(BJ) finds that lower. Those states were tested for stability only in that functional, from which the others start. The d⁰ molecules of Cr, Ru and Os were tested too, unless a doubt says otherwise, but are taken as open shells only where all four functionals prefer that by 8 kJ/mol or more, since exact exchange favours it. Other singlet molecules are restricted and untested. r²SCAN has no exact exchange, and usually puts barriers too low. Spin–orbit coupling is left out, but for the levels of free O, OH and halogen atoms, which are from separate first-order PBE0 runs in our DFT code.", "thermal_terms": "Ideal gases at 1 bar, of rigid rotors with unscaled harmonic vibrations, each in one conformer. The entropy of modes under about 100 cm⁻¹ is damped by Grimme's formula. All the methods share these terms.", "rates": "Transition-state theory from the free reactants over each saddle, with Eckart's tunnelling. That is in series with their meeting, as hard spheres 5 Å across, and with the products' parting, by detailed balance with such a meeting (or for a single product, with its falling apart at kT/h). They're forward rates, in the limit of high pressure, with any complex in a steady state. An error of 10 kJ/mol changes one eightfold at 300 °C. The shared entropies' error can be tenfold too, and isn't in the spread."}, "known_errors": ["Against measurements on small molecules, ωB97M-V missed three of our five marks. Its reaction enthalpies are off by 7 kJ/mol on average (8%) in 27 cases with no transition metal, which passed, and by 20 (24%) in 14 with one, which missed. Its 16 rates of abstraction are off threefold on average, which passed. Its 12 other rates are off twentyfold, and their changes between like cases by 106%, which missed. The worst are its only two of transition metals: Ti(NMe2)4 with NH3 is ten million times too slow, for no known reason, and Fe(CO)4 with H2, which changes spin, 20,000 times too fast. Its 20 activation energies are off by 7 kJ/mol (42%), which missed. In that order CCSD(T), which lacks that Ti case, is off by 6%, 16%, elevenfold, eightfold and 21%. Four more cases have no calculated rate. Nearly all the rates are of silanes and germanes, and none is of Mo, W, Ru, Rh or Ir, nor of an exchange between centres, a silylation, an addition to an oxo or a transfer of O.", "In 47 random cases with a rate, most of them small, a separate search from other random starts gave one over ten times higher in 1 (2%), by 300,000 times, and over ten times lower in 2.", "DFT refines only the potential's lowest saddle for a stage, unless that fails. "], "molecules": {"Ta(N(CH3)2)5": {"spin": "singlet", "reacting_bonds": ["Ta–N 2.02 Å, order 1.10"], "charges_e": ["Ta +0.73"], "dipole_D": 0.64, "symmetry_number": 2}, "CH3CH(CH3)OH": {"spin": "singlet", "reacting_bonds": ["H–O 0.96 Å, order 0.98"], "dipole_D": 1.7, "symmetry_number": 1}, "Ta(CH3CH(CH3)O)(N(CH3)2)4": {"spin": "singlet", "reacting_bonds": ["Ta–O 1.95 Å, order 0.98"], "charges_e": ["Ta +0.75"], "dipole_D": 0.96, "symmetry_number": 1}, "HN(CH3)2": {"spin": "singlet", "reacting_bonds": ["H–N 1.01 Å, order 0.98"], "dipole_D": 1.07, "symmetry_number": 1}}, "reaction_enthalpy_at_298_K_kJ_mol": {"ωB97M-V": -68.0, "PW6B95-D3(BJ)": -63.9, "PBE0-D3(BJ)": -64.2, "r²SCAN-D4": -66.6, "range": "4.1 kJ/mol, 6% of their mean size", "signs": "agree"}, "of_which_zero_point_kJ_mol": 1.5, "reaction_entropy_at_298_K_J_mol_K": 1.3, "ωB97M-V_reaction_free_energy_at_1_bar_kJ_mol": {"100 °C": -67.7, "200 °C": -66.6, "300 °C": -65.2, "400 °C": -63.6}, "paths": [{"whole_spin": "singlet", "tries": 224, "path": "The lowest found. A lower one may exist.", "stages": [{"saddle_between": "the reactants' complex and the products' complex, by descents on the potential, whose saddle is like this one", "imaginary_mode_cm-1": "502i", "enthalpy_over_the_free_reactants_at_298_K_kJ_mol": {"ωB97M-V": -31.5, "PW6B95-D3(BJ)": -26.9, "PBE0-D3(BJ)": -23.1, "r²SCAN-D4": -30.7, "range": "8.4 kJ/mol, 30% of their mean size", "signs": "agree"}, "of_which_zero_point_kJ_mol": 2.4, "entropy_at_298_K_J_mol_K": -219.3, "parting": ["Ta–N 2.23 Å, order 0.63", "H–O 1.09 Å, order 0.61"], "forming": ["Ta–O 2.27 Å, order 0.46", "H–N 1.48 Å, order 0.26"], "charge_on_the_first_reactants_atoms_e": -0.05, "structure_Å": "Ta 0.00 0.00 0.00; C 2.20 0.99 2.19; H 2.49 0.80 3.25; H 2.83 0.38 1.55; H 2.44 2.05 1.99; N 0.79 0.71 1.97; C -0.01 1.61 2.80; H -1.07 1.34 2.76; H 0.32 1.56 3.86; H 0.09 2.67 2.48; C -0.67 -2.67 -1.44; H 0.20 -2.97 -0.84; H -1.51 -3.34 -1.17; H -0.43 -2.86 -2.50; N -1.01 -1.28 -1.21; C -2.22 -0.96 -1.96; H -3.07 -1.60 -1.64; H -2.07 -1.14 -3.04; H -2.51 0.08 -1.81; C 2.33 -1.99 0.96; H 1.93 -1.79 1.96; H 3.42 -1.79 1.00; H 2.22 -3.08 0.76; N 1.67 -1.19 -0.05; C 2.32 -1.40 -1.34; H 3.37 -1.06 -1.32; H 1.80 -0.86 -2.13; H 2.33 -2.48 -1.62; C 2.11 1.89 -1.17; H 2.67 1.42 -0.36; H 2.09 2.98 -0.99; H 2.66 1.71 -2.11; N 0.77 1.35 -1.24; C 0.05 1.84 -2.41; H -0.98 1.48 -2.41; H 0.54 1.51 -3.34; H 0.02 2.95 -2.42; C -2.94 0.54 0.76; H -3.80 0.90 0.15; H -3.14 0.84 1.81; H -2.92 -0.55 0.72; N -1.69 1.10 0.28; C -1.77 2.55 0.23; H -2.08 2.97 1.21; H -2.51 2.88 -0.52; H -0.79 2.98 -0.02; C -0.37 -2.82 3.59; H 0.67 -2.52 3.77; H -1.02 -2.22 4.25; H -0.47 -3.88 3.86; C -0.77 -2.60 2.13; H -0.09 -3.18 1.48; C -2.20 -3.02 1.86; H -2.47 -2.81 0.81; H -2.33 -4.10 2.04; H -2.89 -2.47 2.51; O -0.63 -1.22 1.81; H 0.14 -0.59 2.24"}], "lowest_complexes_found": [{"what": "the products' complex", "enthalpy_over_the_free_reactants_at_298_K_kJ_mol": {"ωB97M-V": -122.7, "PW6B95-D3(BJ)": -115.6, "PBE0-D3(BJ)": -106.7, "r²SCAN-D4": -112.4, "range": "16.0 kJ/mol, 14% of their mean size", "signs": "agree"}, "entropy_at_298_K_J_mol_K": -210.5, "parting": ["Ta–N 2.46 Å, order 0.31", "H–O 2.21 Å, order 0.00"], "forming": ["Ta–O 1.98 Å, order 0.93", "H–N 1.02 Å, order 0.93"], "charge_on_the_first_reactants_atoms_e": 0.07}, {"what": "the reactants' complex", "enthalpy_over_the_free_reactants_at_298_K_kJ_mol": {"ωB97M-V": -40.0, "PW6B95-D3(BJ)": -38.1, "PBE0-D3(BJ)": -26.3, "r²SCAN-D4": -32.9, "range": "13.7 kJ/mol, 40% of their mean size", "signs": "agree"}, "entropy_at_298_K_J_mol_K": -203.3, "parting": ["Ta–N 2.08 Å, order 0.95", "H–O 0.97 Å, order 0.90"], "forming": ["Ta–O 2.44 Å, order 0.32", "H–N 2.31 Å, order 0.00"], "charge_on_the_first_reactants_atoms_e": -0.18}]}], "rates": {"°C": [100, 200, 300, 400], "log10_rate_constant_cm3_per_molecule_and_s": {"ωB97M-V": [-13.5, -14.2, -14.7, -15.0], "PW6B95-D3(BJ)": [-14.1, -14.7, -15.1, -15.3], "PBE0-D3(BJ)": [-14.7, -15.2, -15.5, -15.6], "r²SCAN-D4": [-13.6, -14.3, -14.8, -15.0], "range": [1.2, 1.0, 0.8, 0.6]}, "ωB97M-V_log10_chance_per_collision": [-4.0, -4.8, -5.3, -5.6], "ωB97M-V_limited_at_300_°C_by": "a saddle", "ωB97M-V_tunnelling_factor_at_the_highest_saddle": [1.0, 1.0, 1.0, 1.0]}, "doubts": ["Some of these results are doubtful; see the notes after them."], "notes_on_the_results": {"doubts": ["Its highest saddle lies below the free reactants in electronic energy, where transition-state theory overstates the rate. No barrier was sought on the way into the complex before it."]}, "run_times": ["search over shapes, conformers and spins, with the learned potential OrbMol-v2, 2 runs (46 to 48 atoms): 223 to 495 s each on 16 vCPUs (AMD EPYC, Intel Xeon).", "ωB97X-D3(BJ) relaxations and vibrations, and single points in four functionals, in PySCF, 2 runs (46 to 48 atoms): 8,512 to 14,458 s each on 32 vCPUs (AMD EPYC).", "search over shapes, conformers and spins, with the learned potential OrbMol-v2, 2 runs (10 to 12 atoms): 19 to 25 s each on 4 vCPUs (AMD EPYC).", "ωB97X-D3(BJ) relaxations and vibrations, and single points in four functionals, in PySCF, 2 runs (10 to 12 atoms): 95 to 201 s each on 4 vCPUs (AMD EPYC).", "search for a reaction's path, with the learned potential OrbMol-v2 (58 atoms): 7,159 s on 16 vCPUs (AMD EPYC).", "ωB97X-D3(BJ) saddle search and vibrations, and single points in four functionals, in PySCF (58 atoms): 25,510 s on 32 vCPUs (AMD EPYC).", "ωB97X-D3(BJ) relaxation of a complex, its vibrations, and single points in four functionals, in PySCF, 2 runs (58 atoms): 24,428 to 24,529 s each on 32 vCPUs (AMD EPYC).", "search for a reaction's path, with the learned potential OrbMol-v2 (58 atoms): 5,366 s on 32 vCPUs (AMD EPYC)."]}